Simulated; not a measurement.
{"property": "nucleation of a metal on a surface: a small cluster, flat against heaped", "metal": "Sn", "atoms": 4, "substrate": "bare TaC(100)", "series": ["Sn clusters on bare TaC(100), by the number of atoms", "Clusters of 4 atoms on bare TaC(100), by the metal", "Clusters of 4 Sn atoms, by the substrate"], "slab": "The slab was cut from the bulk crystal, with 4 atomic layers. The lowest 2 are held at the bulk's places. Its cell has 104 atoms. ", "method": "Plane-wave PAW DFT, with a dipole correction, a 3×3 k-mesh and 0.15 eV of Gaussian smearing, from which the energies are extrapolated to none. r²SCAN+rVV10 (cutoff 450 eV) chose the structures. RPBE (420 eV) and PBEsol (420 eV) relaxed those again wherever they give a value, with no wider search. All are on r²SCAN+rVV10's lattice. In the DFT code each final energy had a search for lower electronic states with collinear spins, which doesn't try every magnetic order. There is no spin–orbit, zero-point or thermal term, and no vibrations were calculated. The free atom is in each method's lowest state, which needn't be the real atom's.", "search": "The learned potentials PET-MAD-S v1.6.0 and PET-OMat-S v1.0.0 (with D3) and a third one relaxed 450 random, grown and altered starts, and any that split or came within 4.3 Å of its periodic image was dropped. r²SCAN+rVV10 at 450 eV on a 2×2 k-mesh shifted off Γ began to relax 14 of their low structures, and went on with 6, of which 4 had the full settings. A potential also chose some of the relaxations' steps, but every structure here ends on DFT's own forces (at most 0.06 eV/Å, or 0.08 in the other relaxed methods).", "definitions": "A cluster is heaped if an atom sits on top of others, or stands over 1.2 Å above one and clearly further from the slab, so an upright one counts. Any other is called flat, and can be tilted, puckered or even three-dimensional. Either may be a saddle. One under which a bond of the slab has parted counts apart, as reacted. Reactions, alloying and defects weren't searched for. But for their difference, the energies are of the lower of flat and heaped, and a positive binding is a gain.", "known_errors": "This method missed our own marks against measurements. In r²SCAN+rVV10, dimers' binding on metals had a median error of 47% (0.09 eV; always guessing the measured median gives 34%), too strong in 6 of 14, with the right sign in 10 of 11 changes over 0.1 eV. Lone atoms' binding, nearly all on metals, had a median error of 26% (0.53 eV; always guessing the measured median gives 15%), too strong in 21 of 26, with the right sign in 48 of 62 changes over 0.1 eV. Whether the flat cluster of six is the lower gave the observed wetting in 50 of 59 pairs, and wrongly said 'wets' in 9 and 'does not wet' in 0, while guessing that metals alone are wetted gets 50. No nitride, silica or passivated face was among these. A search of twice the effort from another seed, on 25 random pairs of this sort, ended over 0.1 eV lower for 8 of 129 structures and as much higher for 1 (by at most 1.2 eV, or 11% of that one's binding against free atoms). It found 6 forms that the first hadn't, and missed 3. With a denser mesh (and a metal one layer thicker) or a wider sheet, the binding per atom of 12 clusters of four against free atoms moved by at most 0.09 eV (2%). Heaped less flat moved by at most 0.11 eV (10% of its mean size), but for one case whose new search missed the lowest heap, by 2.0 eV.", "doubts": ["Some of these results are doubtful; see the notes after them."], "energies_eV": {"heaped less flat, for the whole cluster (positive if flat is lower)": {"r²SCAN+rVV10": 0.57, "RPBE": 0.49, "PBEsol": 0.68}, "binding per atom, against lone adatoms": {"r²SCAN+rVV10": 0.0, "RPBE": 0.04, "PBEsol": 0.07}, "binding of the last atom, against a lone adatom": {"r²SCAN+rVV10": -0.08, "RPBE": 0.0, "PBEsol": 0.06}, "binding per atom, against free atoms": {"r²SCAN+rVV10": 3.69, "RPBE": 2.9, "PBEsol": 3.86}, "binding against two clusters, of 2 and 2 atoms": {"r²SCAN+rVV10": -0.17, "RPBE": -0.11, "PBEsol": -0.03}}, "agreement_on_the_sign": {"heaped less flat, for the whole cluster (positive if flat is lower)": "all 3 methods agree", "binding per atom, against lone adatoms": "too close to tell, as a value is within 0.04 eV of zero"}, "structures_in_r²SCAN+rVV10": {"surface_cell_ang": [[11.35, 0.0], [0.0, 11.35]], "flat": {"shape": "planar", "raised_atoms": 0, "distances_between_neighbours_ang": [3.24, 3.24, 3.24, 3.24], "each_atom's_nearest_in_the_slab_ang": ["C 2.27", "C 2.27", "C 2.27", "C 2.27"], "heights_over_the_clean_slab's_highest_atom_but_H_ang": [2.2, 2.2, 2.2, 2.2], "largest_move_of_a_slab_atom_but_H_ang": 0.12, "bader_charge_e": 0.65, "atoms'_Hirshfeld_moments_muB": [0.0, 0.0, 0.0, 0.0], "moment_of_the_cell_muB": 0.0, "work_function_eV": 3.96, "binding_within_the_cluster_lifted_off_and_frozen_eV": 6.48, "binding_of_that_frozen_cluster_to_the_slab_eV": 8.28, "distance_to_its_periodic_image_ang": 6.9, "atoms_from_its_middle_ang": ["Sn -0.44 2.25 0.00", "Sn -2.25 -0.44 0.00", "Sn 0.44 -2.25 0.00", "Sn 2.25 0.44 0.00"], "nearest_slab_atoms_ang": ["C -0.43 2.18 -2.27", "C 0.43 -2.18 -2.27", "C -2.18 -0.43 -2.27", "C 2.18 0.43 -2.27", "Ta 0.00 0.00 -2.25", "Ta 0.89 -4.41 -2.35", "Ta -0.89 4.41 -2.35", "Ta -4.41 -0.89 -2.35", "Ta 4.41 0.89 -2.35", "Ta -1.80 -2.70 -2.35", "Ta 1.80 2.70 -2.35", "Ta 2.70 -1.80 -2.35", "Ta -2.70 1.80 -2.35"]}, "heaped": {"shape": "three-dimensional", "raised_atoms": 1, "distances_between_neighbours_ang": [2.87, 2.89, 2.89], "each_atom's_nearest_in_the_slab_ang": ["C 2.30", "C 2.28", "C 2.28", "Ta 3.52"], "heights_over_the_clean_slab's_highest_atom_but_H_ang": [2.18, 2.15, 2.15, 3.47], "largest_move_of_a_slab_atom_but_H_ang": 0.16, "bader_charge_e": 0.2, "atoms'_Hirshfeld_moments_muB": [0.0, 0.0, 0.0, 0.0], "moment_of_the_cell_muB": 0.0, "work_function_eV": 4.06, "binding_within_the_cluster_lifted_off_and_frozen_eV": 6.99, "binding_of_that_frozen_cluster_to_the_slab_eV": 7.19, "distance_to_its_periodic_image_ang": 6.5, "atoms_from_its_middle_ang": ["Sn -2.12 -0.43 -0.31", "Sn 1.34 -2.30 -0.34", "Sn 0.38 2.65 -0.34", "Sn 0.39 0.08 0.99"], "nearest_slab_atoms_ang": ["C 1.01 -2.05 -2.58", "C 0.15 2.29 -2.58", "C -1.56 -0.31 -2.54", "Ta -3.84 -0.77 -2.61", "Ta 1.49 -4.30 -2.63", "Ta -0.30 4.54 -2.63", "Ta 2.40 2.77 -2.63", "Ta 3.28 -1.62 -2.63", "Ta -1.18 -2.55 -2.60", "Ta -2.07 1.91 -2.60", "Ta 0.67 0.14 -2.52"]}}, "lone_adatom": {"binding_against_the_free_atom_eV": {"r²SCAN+rVV10": 3.69, "RPBE": 2.86, "PBEsol": 3.79}, "in_r²SCAN+rVV10": {"each_atom's_nearest_in_the_slab_ang": ["C 2.21"], "heights_over_the_clean_slab's_highest_atom_but_H_ang": [2.08], "largest_move_of_a_slab_atom_but_H_ang": 0.13, "bader_charge_e": 0.0, "atoms'_Hirshfeld_moments_muB": [0.0], "moment_of_the_cell_muB": 0.0, "work_function_eV": 3.93}}, "free_atom's_unpaired_electrons": {"r²SCAN+rVV10": 2.0, "RPBE": 2.0, "PBEsol": 2.0}, "clean_slab_in_r²SCAN+rVV10": {"work_function_eV": 3.57}, "other_runs": "Those of the lone adatom, the clean slab and the other references are in this pair's record of two atoms, and each smaller cluster's in its own.", "notes_on_the_results": {"doubts": ["The program questioned the state or energy of the free atom in PBEsol (fractionally_occupied_shell)."]}, "run_times": ["relaxations with a learned potential, and not DFT, 5 runs (108 atoms): 1 to 14 s each on one shared H100.", "search for a cluster's structures on the learned potential PET-MAD-S v1.6.0 (108 atoms): 472 s on 8 vCPUs (AMD EPYC).", "search for a cluster's structures on the learned potential PET-OMat-S v1.0.0 (108 atoms): 289 s on 8 vCPUs (Intel Xeon).", "r²SCAN+rVV10 points of a first look at a cluster, in the DFT code, 6 runs (108 atoms): 11 to 12 s each on one H100.", "r²SCAN+rVV10 points of a first look at a cluster (first steps chosen on PET-MAD-S v1.6.0, corrected to them), in the DFT code, 4 runs (108 atoms): 20 s each on one H100.", "r²SCAN+rVV10 points of a first look at a cluster (first steps chosen on PET-OMat-S v1.0.0, corrected to them), in the DFT code, 4 runs (108 atoms): 18 to 25 s each on one H100.", "r²SCAN+rVV10 points that relax a cluster (first steps chosen on PET-MAD-S v1.6.0, corrected to them), in the DFT code, 2 runs (108 atoms): 23 to 25 s each on one H100.", "r²SCAN+rVV10 points that relax a cluster, with the search for lower states (first steps chosen on PET-OMat-S v1.0.0, corrected to them), in the DFT code (108 atoms): 57 s on one H100.", "r²SCAN+rVV10 points that relax a cluster, with the search for lower states (first steps chosen on PET-MAD-S v1.6.0, corrected to them), in the DFT code, 2 runs (108 atoms): 60 to 68 s each on one H100.", "r²SCAN+rVV10 points that relax a cluster, with the search for lower states, in the DFT code (108 atoms): 82 s on one H100.", "RPBE points that relax a cluster, with the search for lower states (first steps chosen on PET-OMat-S v1.0.0, corrected to them), in the DFT code (108 atoms): 40 s on one H100.", "PBEsol points that relax a cluster, with the search for lower states (first steps chosen on PET-OMat-S v1.0.0, corrected to them), in the DFT code (108 atoms): 35 s on one H100.", "r²SCAN+rVV10 single points of a cluster lifted off its slab, with the search for lower states, in the DFT code, 2 runs (4 atoms): 10 to 16 s each on one H100.", "RPBE points that relax a cluster, with the search for lower states (first steps chosen on PET-MAD-S v1.6.0, corrected to them), in the DFT code (108 atoms): 53 s on one H100.", "PBEsol points that relax a cluster, with the search for lower states (first steps chosen on PET-MAD-S v1.6.0, corrected to them), in the DFT code (108 atoms): 70 s on one H100."]}